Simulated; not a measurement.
{"material": "Pna2₁ MgSiN₂(010) on Pnnm FeP₂(010)", "family": "junctions of semiconductors and insulators", "design": {"substrate": "FeP2", "film": "MgSiN2", "fit": 1}, "method": "One abrupt interface between two stoichiometric slabs in vacuum, at 0 K, with the film strained to the substrate. Indices are on the axes of each space group's standard setting. Each crystal was relaxed beforehand in r²SCAN+rVV10 in VASP. The learned potential PET-MAD ranked its faces and endings, and with D3 chose the arrangement, and but for magnetic metals and some other magnets set the film's thinning and inner displacements and each slab's far face, which DFT holds as they are. r²SCAN+rVV10 in our DFT code (PAW, 480 eV, dipole correction) relaxed up to 6 Å on each side of the interface, and the same atoms of each slab alone, for up to three pairs of endings. The values are those of the pair with the highest work of separation less the cost of its two cuts, which is the potential's less what the bare slabs gain in DFT. Band edges are those of the unstrained bulk crystals in HSE06, plus any spin–orbit shift from r²SCAN in VASP, lined up by the atoms' potentials in each slab's middle, and followed to the interface along any field there.", "check_against_measurements": {"summary": "The valence offsets were compared with published measurements on 103 pairs, whatever face was measured, and the conduction offsets on 40, many of them derived from measured gaps. They were 0.91 and 0.93 eV off (root mean square). Half of the valence offsets were within 0.38 eV, but 19 missed by over 1 eV, and the worst by 3.9 eV. Sorted afterwards, those with a face that is said to be made neutral by a partly filled plane, or with a warning of a field, did no better than predicting no change, and those with a gap of over 6 eV were about 1.2 eV off. The work and the dipole are unchecked. About a fifth of the library was added after this comparison: most of its magnets, ordered alloys and semimetals, every crystal of over 24 atoms, and those with Pr, Nd or a noble gas.", "properties": {"valence offset": {"bar": "missed, with a mean error in a change of 0.92 eV, against a bar of 0.35 and 1.76 for predicting no change", "least_change_taken_as_resolved": "0.95 eV"}, "conduction offset": {"bar": "missed, with a mean error in a change of 0.70 eV, against a bar of 0.35 and 1.42 for predicting no change", "least_change_taken_as_resolved": "0.95 eV"}}}, "warnings": ["Nothing tests how far the two crystals would react in time, or whether this interface could be grown. Other faces, endings or oxygen contents can give very different values."], "caution": "Some of these results are doubtful; see the notes after them.", "substrate": {"formula": "FeP2", "space_group": "Pnnm", "lattice_lengths_A": [4.918, 5.621, 2.711], "face": "(010)", "cells_in_the_ending": 1, "outer_planes_before_relaxing": "P, Fe at 0.7 Å, P at 1.5 Å, P at 2.8 Å", "on_the_relaxed_bare_face": "each element's outermost atom lies at a depth of 0.0 Å for P and 0.9 Å for Fe", "hse06_gap_eV": 1.61, "r2scan_rvv10_gap_without_spin_orbit_coupling_eV": 0.68, "spin_orbit_coupling_included": false, "bare_ionisation_energy_eV": 6.5, "bare_electron_affinity_eV": 4.89}, "film": {"formula": "MgSiN2", "space_group": "Pna2_1", "lattice_lengths_A": [5.261, 6.445, 4.974], "face": "(010)", "cells_in_the_ending": 1, "outer_planes_before_relaxing": "MgSiN, N at 0.4 Å, MgSiN at 1.7 Å, N at 2.0 Å", "on_the_relaxed_bare_face": "each element's outermost atom lies at a depth of 0.0 Å for N, 0.1 Å for Mg and 0.5 Å for Si", "note": "The lattice lengths are the unstrained crystal's, and the bare levels the strained film's.", "hse06_gap_eV": 5.59, "r2scan_rvv10_gap_without_spin_orbit_coupling_eV": 4.77, "spin_orbit_coupling_included": false, "bare_ionisation_energy_eV": 6.54, "bare_electron_affinity_eV": 0.95}, "fit": "1 cell of MgSiN₂(010) on 2 of FeP₂(010), with [001] along [100], in 26.7 Å² and 96 atoms; the film is strained by +3.0% and −1.1% in the plane and −0.8% along its normal", "values": {"valence_offset_eV": -1.74, "conduction_offset_eV": 2.23, "work_of_separation_J_per_m2": 1.96, "shortest_distance_across_A": 1.69, "interface_dipole_eV": -1.71, "alignment": "straddling (type I), with the lower conduction edge in FeP₂ and the higher valence edge in FeP₂"}, "standard_errors": {}, "definitions": {"valence_offset_eV": "The film's valence edge less the substrate's.", "conduction_offset_eV": "The film's conduction edge less the substrate's.", "work_of_separation_J_per_m2": "The energy to part the interface into two relaxed slabs, with the film still strained.", "shortest_distance_across_A": "The shortest distance between an atom of the substrate and one of the film.", "interface_dipole_eV": "How far joining raises the film's levels against the substrate's, from where a common vacuum level puts them."}, "search": ["the learned potential PET-MAD, with D3's dispersion, relaxed 32 placings of 2 pairs of endings, and has a work of separation of 2.42 J/m² for this one", "FeP₂ ends, before relaxing and in one cell of its face, in P, Fe at 0.7 Å, P at 1.5 Å, P at 2.8 Å", "MgSiN₂ ends, before relaxing and in one cell of its face, in MgSiN, N at 0.4 Å, MgSiN at 1.7 Å, N at 2.0 Å"], "other_endings": ["in the same DFT with MgSiN₂ ending in another arrangement of the same planes, which ranks 0.23 J/m² behind: valence offset −1.05 eV, conduction offset +2.92 eV, dipole −1.02 eV and work of separation 1.97 J/m², with a bare ionisation energy of 6.53 eV for MgSiN₂ and N–P nearest across (its joined cell's furthest atom, of Mg, moved 0.34 Å)"], "bonding": "shortest distance across 1.69 Å (N–P, the film's atom first); contacts within 1.17 times their covalent radii and 0.7 Å of both atoms' shortest: N–P 3.8 per nm² at 1.69 Å, Si–P 3.8 per nm² at 2.27 Å, Mg–Fe 7.5 per nm² at 2.76–2.95 Å", "structure": {"cell_A": [[0.0, 4.918, 0.0], [-5.422, 0.0, 0.0], [0.0, 0.0, 53.76]], "symbols": "P Fe P P Fe P P Fe P P Fe P P Fe P P Fe P P Fe P P Fe P P Fe P P Fe P P Fe P P Fe P P Fe P P Fe P P Fe P P Fe P N Si Mg N N Mg Si N N Si Mg N N Mg Si N N Si Mg N N Mg Si N N Si Mg N N Mg Si N N Si Mg N N Mg Si N N Si Mg N N Mg Si N", "substrate_atoms": 48, "positions_from_the_learned_potential_A": [[-2.71, 4.11, 6.64], [-1.36, 2.54, 7.48], [-2.71, 0.9, 8.09], [-1.36, 3.31, 9.46], [-2.71, 0.01, 10.18], [-1.35, 1.61, 10.91], [-2.71, 4.08, 12.23], [-1.36, 2.46, 12.97], [-2.71, 0.84, 13.7], [-1.36, 3.3, 15.04], [-2.71, 0.0, 15.78], [-1.36, 1.62, 16.51], [-2.71, 4.08, 17.85], [-1.36, 2.46, 18.59], [-2.71, 0.84, 19.32], [-1.36, 3.3, 20.66], [-2.71, 0.0, 21.4], [-1.36, 1.62, 22.13], [-2.71, 4.07, 23.45], [-1.36, 2.46, 24.19], [-2.71, 0.84, 24.9], [-1.37, 3.34, 26.24], [-2.7, 0.06, 26.91], [-1.34, 1.63, 27.61], [-5.42, 4.11, 6.64], [-4.07, 2.54, 7.48], [-5.42, 0.9, 8.09], [-4.07, 3.31, 9.46], [-5.42, 0.01, 10.18], [-4.07, 1.61, 10.91], [0.0, 4.08, 12.23], [-4.07, 2.46, 12.97], [0.0, 0.84, 13.7], [-4.07, 3.3, 15.04], [0.0, 0.0, 15.78], [-4.07, 1.62, 16.51], [0.0, 4.08, 17.85], [-4.07, 2.46, 18.59], [0.0, 0.84, 19.32], [-4.07, 3.3, 20.66], [0.0, 0.0, 21.4], [-4.07, 1.62, 22.13], [-0.0, 4.07, 23.46], [-4.07, 2.46, 24.2], [-5.42, 0.83, 24.91], [-4.04, 3.35, 26.27], [-0.01, 0.03, 26.94], [-4.02, 1.61, 27.62], [-1.4, 1.92, 47.12], [-2.87, 2.46, 46.64], [-1.33, 4.81, 46.97], [-3.25, 4.08, 46.76], [-3.83, 1.63, 45.53], [-0.31, 2.31, 45.43], [-3.92, 4.82, 45.36], [-0.21, 4.41, 45.18], [-2.92, 4.41, 43.95], [-1.2, 4.84, 43.78], [-3.05, 2.3, 43.71], [-1.1, 1.65, 43.59], [-0.56, 4.1, 42.36], [-4.03, 4.76, 42.2], [-0.46, 2.38, 42.17], [-4.16, 1.95, 41.98], [-1.45, 1.95, 40.76], [-3.17, 2.38, 40.58], [-1.32, 4.76, 40.55], [-3.28, 4.1, 40.39], [-3.82, 1.65, 39.16], [-0.35, 2.31, 38.99], [-3.92, 4.84, 38.97], [-0.21, 4.41, 38.78], [-2.92, 4.42, 37.57], [-1.21, 4.84, 37.38], [-3.06, 2.31, 37.36], [-1.11, 1.65, 37.19], [-0.57, 4.1, 35.96], [-4.03, 4.76, 35.8], [-0.46, 2.38, 35.77], [-4.16, 1.95, 35.59], [-1.45, 1.95, 34.37], [-3.16, 2.38, 34.2], [-1.32, 4.77, 34.17], [-3.27, 4.1, 34.0], [-3.82, 1.64, 32.77], [-0.34, 2.32, 32.65], [-3.91, 4.84, 32.57], [-0.2, 4.41, 32.4], [-2.9, 4.41, 31.17], [-1.19, 4.85, 31.0], [-3.05, 2.27, 30.99], [-1.12, 1.67, 30.87], [-0.51, 4.14, 29.59], [-3.91, 4.48, 29.34], [-0.46, 2.45, 29.51], [-4.17, 2.08, 29.24]], "relaxed_positions_A": [[-2.71, 4.11, 6.64], [-1.36, 2.54, 7.48], [-2.71, 0.9, 8.09], [-1.36, 3.31, 9.46], [-2.71, 0.01, 10.18], [-1.35, 1.61, 10.91], [-2.71, 4.08, 12.23], [-1.36, 2.46, 12.97], [-2.71, 0.84, 13.7], [-1.36, 3.3, 15.04], [-2.71, 0.0, 15.78], [-1.36, 1.62, 16.51], [-2.71, 4.08, 17.85], [-1.36, 2.46, 18.59], [-2.71, 0.84, 19.32], [-1.36, 3.3, 20.66], [-2.71, 0.0, 21.4], [-1.36, 1.62, 22.13], [-2.72, 4.07, 23.46], [-1.36, 2.46, 24.2], [-2.71, 0.84, 24.92], [-1.37, 3.32, 26.28], [-2.74, 0.06, 26.95], [-1.34, 1.6, 27.67], [-5.42, 4.11, 6.64], [-4.07, 2.54, 7.48], [-5.42, 0.9, 8.09], [-4.07, 3.31, 9.46], [-5.42, 0.01, 10.18], [-4.07, 1.61, 10.91], [0.0, 4.08, 12.23], [-4.07, 2.46, 12.97], [0.0, 0.84, 13.7], [-4.07, 3.3, 15.04], [0.0, 0.0, 15.78], [-4.07, 1.62, 16.51], [0.0, 4.08, 17.85], [-4.07, 2.46, 18.59], [0.0, 0.84, 19.32], [-4.07, 3.3, 20.66], [0.0, 0.0, 21.4], [-4.07, 1.62, 22.13], [0.0, 4.06, 23.47], [-4.07, 2.45, 24.21], [-5.42, 0.84, 24.92], [-4.03, 3.33, 26.29], [0.01, 0.02, 26.94], [-4.02, 1.58, 27.67], [-1.39, 1.9, 47.21], [-2.86, 2.44, 46.74], [-1.32, 4.79, 47.07], [-3.24, 4.06, 46.85], [-3.82, 1.6, 45.63], [-0.3, 2.29, 45.53], [-3.91, 4.8, 45.46], [-0.2, 4.39, 45.28], [-2.91, 4.39, 44.05], [-1.19, 4.82, 43.88], [-3.04, 2.27, 43.8], [-1.09, 1.63, 43.69], [-0.55, 4.08, 42.45], [-4.02, 4.74, 42.29], [-0.45, 2.36, 42.26], [-4.15, 1.93, 42.08], [-1.44, 1.93, 40.86], [-3.16, 2.36, 40.68], [-1.31, 4.74, 40.65], [-3.27, 4.08, 40.49], [-3.81, 1.63, 39.26], [-0.34, 2.29, 39.09], [-3.91, 4.82, 39.07], [-0.2, 4.39, 38.88], [-2.91, 4.39, 37.67], [-1.2, 4.82, 37.48], [-3.05, 2.29, 37.46], [-1.1, 1.63, 37.29], [-0.55, 4.08, 36.06], [-4.02, 4.74, 35.9], [-0.45, 2.36, 35.87], [-4.15, 1.93, 35.68], [-1.44, 1.93, 34.47], [-3.15, 2.36, 34.28], [-1.31, 4.75, 34.26], [-3.26, 4.08, 34.09], [-3.8, 1.62, 32.86], [-0.33, 2.3, 32.73], [-3.91, 4.81, 32.66], [-0.2, 4.39, 32.5], [-2.9, 4.38, 31.27], [-1.18, 4.82, 31.08], [-3.04, 2.24, 31.06], [-1.11, 1.64, 30.95], [-0.48, 4.11, 29.7], [-3.87, 4.47, 29.41], [-0.45, 2.42, 29.59], [-4.17, 2.03, 29.29]], "largest_force_eV_per_A": 0.065}, "notes_on_the_results": {"warnings": ["The joined cell has next to no gap in r²SCAN, so the offsets depend on how the states there are filled."]}, "run_times": ["structure search with the learned potential PET-MAD and D3 (96 atoms): 238 s on 16 vCPUs (AMD EPYC).", "r²SCAN+rVV10 potentials and edges of a bulk crystal in our DFT code, 2 runs (6 to 16 atoms): 6 to 7 s each on 16 vCPUs (AMD EPYC).", "HSE06 band edges of a bulk crystal in our DFT code, 2 runs (6 to 16 atoms): 6 to 16 s each on 16 vCPUs (AMD EPYC).", "r²SCAN+rVV10 relaxation of a slab in our DFT code, 5 runs (48 to 96 atoms): 50 to 295 s each on 16 vCPUs (Intel Xeon).", "r²SCAN+rVV10 single point of a slab in our DFT code, 5 runs (48 to 96 atoms): 23 to 91 s each on 16 vCPUs (Intel Xeon)."]}